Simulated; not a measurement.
{"series": "The size of Sb on a site of Si in crystals with a gap, at the charge -1", "what_changes": "the host", "about": "These values are gathered from the members' own records, and the series may have further members that aren't given here. A pair of members is compared in the methods that have both. The methods disagree on it if two put it in opposite orders, each by more than any stated margin, and it's otherwise too close to tell if one is within that margin. Signs are counted likewise. A percentage is null where the mean size is within the margin. Agreement between methods doesn't show that they're right.", "quantities": [{"quantity": "the relaxation volume with the Fermi level tied to the valence band's edge, in Å³", "methods_and_checks": ["Plane-wave PAW DFT, from supercells' stresses, with each method on its own lattice. Against measurements, and as a share of their mean size, HSE06 missed the volumes of 12 dopants in Si, Ge, GaAs and diamond by 20% on average, the pressure shifts of 16 levels in Si, Ge, GaAs and InP by 19%, and the traceless dipoles of 6 defects in Si and diamond by 26%, with every clear sign right. Most of those levels' shifts are largely the band's own. No other host was checked, and so no oxide or nitride."], "members": [{"member": "orthorhombic Si2N2O", "HSE06": 15.1, "DD-r²SCAN": 15.2, "r²SCAN": 16.8}, {"member": "α-quartz", "note": "This volume may depend on the supercell."}, {"member": "β-Si3N4", "HSE06": 8.8, "DD-r²SCAN": 8.8, "r²SCAN": 9.1}]}]}